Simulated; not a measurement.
{"material": "P4₁2₁2 SiO₂(100) on Fm-3m PbS(100)", "family": "junctions of semiconductors and insulators", "design": {"substrate": "PbS", "film": "SiO2 P4_12_12", "fit": 1}, "method": "One abrupt interface between two stoichiometric slabs in vacuum, at 0 K, with the film strained to the substrate. Indices are on the axes of each space group's standard setting. Each crystal was relaxed beforehand in r²SCAN+rVV10 in VASP. The learned potential PET-MAD ranked its faces and endings, and with D3 chose the arrangement, and but for magnetic metals and some other magnets set the film's thinning and inner displacements and each slab's far face, which DFT holds as they are. r²SCAN+rVV10 in our DFT code (PAW, 480 eV, dipole correction) relaxed up to 6 Å on each side of the interface, and the same atoms of each slab alone, for up to three pairs of endings. The values are those of the pair with the highest work of separation less the cost of its two cuts, which is the potential's less what the bare slabs gain in DFT. That pair's bare film is then compared, by its shape, with a table, made once beforehand, of the substrates that this library's calculations relaxed for the same cut of its face. Here the most like of them lies clearly above the lowest in a cell that tiles this one, of those with no more paired anions. So the film is also started from that lowest slab, strained to fit, and relaxed and run in the same way as the search's. It ends 0.62 J/m² lower, so the work of separation, the film's bare levels and the dipole are that film's. The field that carries the film's band edges to the interface in the joined cell is still fitted with the search's own film. Band edges are those of the unstrained bulk crystals in HSE06, plus any spin–orbit shift, lined up by the atoms' potentials in each slab's middle, and followed to the interface along any field there. The spin–orbit shifts of PbS are HSE06's own, on that build. They're how far the whole zone's edges move, against the mean potential, when the coupling is turned on.", "check_against_measurements": {"summary": "The valence offsets were compared with published measurements on 103 pairs, whatever face was measured, and the conduction offsets on 40, many of them derived from measured gaps. They were 0.91 and 0.93 eV off (root mean square). Half of the valence offsets were within 0.38 eV, but 19 missed by over 1 eV, and the worst by 3.9 eV. Sorted afterwards, those with a face that is said to be made neutral by a partly filled plane, or with a warning of a field, did no better than predicting no change, and those with a gap of over 6 eV were about 1.2 eV off. The work and the dipole are unchecked. About a fifth of the library was added after this comparison: most of its magnets, ordered alloys and semimetals, every crystal of over 24 atoms, and those with Pr, Nd or a noble gas.", "properties": {"valence offset": {"bar": "missed, with a mean error in a change of 0.92 eV, against a bar of 0.35 and 1.76 for predicting no change", "least_change_taken_as_resolved": "0.95 eV"}, "conduction offset": {"bar": "missed, with a mean error in a change of 0.70 eV, against a bar of 0.35 and 1.42 for predicting no change", "least_change_taken_as_resolved": "0.95 eV"}}}, "known_limit": "Our DFT code often warns that a k-mesh, which is shifted off Γ, lacks the crystal's symmetry. For 107 bulk crystals with that warning, the HSE06 gaps were within 0.1 eV of VASP's. Its effect on the slabs is untested.", "warnings": ["Nothing tests how far the two crystals would react in time, or whether this interface could be grown. Other faces, endings or oxygen contents can give very different values."], "caution": "Some of these results are doubtful; see the notes after them.", "substrate": {"formula": "PbS", "space_group": "Fm-3m", "lattice_lengths_A": [5.944, 5.944, 5.944], "face": "(100)", "cells_in_the_ending": 1, "outer_planes_before_relaxing": "PbS, PbS at 3.0 Å", "on_the_relaxed_bare_face": "each element's outermost atom lies at a depth of 0.0 Å for Pb and 0.0 Å for S", "hse06_gap_eV": 0.3, "r2scan_rvv10_gap_without_spin_orbit_coupling_eV": 0.59, "spin_orbit_coupling_included": true, "bare_ionisation_energy_eV": 4.4, "bare_electron_affinity_eV": 4.1}, "film": {"formula": "SiO2", "space_group": "P4_12_12", "lattice_lengths_A": [4.954, 4.954, 6.855], "face": "(100)", "cells_in_the_ending": 1, "outer_planes_before_relaxing": "O, SiO at 0.5 Å, SiO at 0.8 Å, O at 1.3 Å", "on_the_relaxed_bare_face": "each element's outermost atom lies at a depth of 0.0 Å for O and 1.1 Å for Si", "note": "The lattice lengths are the unstrained crystal's, and the bare levels the strained film's.", "hse06_gap_eV": 7.56, "r2scan_rvv10_gap_without_spin_orbit_coupling_eV": 6.27, "spin_orbit_coupling_included": false, "bare_ionisation_energy_eV": null, "bare_electron_affinity_eV": null}, "fit": "3 cells of SiO₂(100) on 6 of PbS(100), with [011] along [011], in 106.0 Å² and 240 atoms; the film is strained by +4.9% and −0.8% in the plane and −0.4% along its normal", "values": {"valence_offset_eV": -4.28, "conduction_offset_eV": 2.97, "work_of_separation_J_per_m2": null, "shortest_distance_across_A": 2.09, "interface_dipole_eV": null, "alignment": "straddling (type I), with the lower conduction edge in PbS and the higher valence edge in PbS"}, "standard_errors": {}, "definitions": {"valence_offset_eV": "The film's valence edge less the substrate's.", "conduction_offset_eV": "The film's conduction edge less the substrate's.", "work_of_separation_J_per_m2": "The energy to part the interface into two relaxed slabs, with the film still strained.", "shortest_distance_across_A": "The shortest distance between an atom of the substrate and one of the film.", "interface_dipole_eV": "How far joining raises the film's levels against the substrate's, from where a common vacuum level puts them."}, "search": ["PbS ends, before relaxing and in one cell of its face, in PbS, PbS at 3.0 Å", "SiO₂ ends, before relaxing and in one cell of its face, in O, SiO at 0.5 Å, SiO at 0.8 Å, O at 1.3 Å", "SiO₂ is chiral, and the search may have laid it in either hand"], "other_endings": null, "bonding": "shortest distance across 2.09 Å (Si–S, the film's atom first); contacts within 1.17 times their covalent radii and 0.7 Å of both atoms' shortest: Si–S 2.8 per nm² at 2.09–2.12 Å, O–Pb 2.8 per nm² at 2.39–2.46 Å", "structure": {"cell_A": [[8.407, 0.0, 0.0], [0.0, 12.61, 0.0], [0.0, 0.0, 56.0]], "symbols": "Pb S Pb S Pb S Pb S Pb S Pb S Pb S Pb S Pb S Pb S Pb S Pb S Pb S Pb S Pb S Pb S Pb S Pb S Pb S Pb S Pb S Pb S Pb S Pb S Pb S Pb S Pb S Pb S Pb S Pb S Pb S Pb S Pb S Pb S Pb S Pb S Pb S Pb S Pb S Pb S Pb S Pb S Pb S Pb S Pb S Pb S Pb S Pb S O Si O O Si O O Si O O Si O O Si O O Si O O Si O O Si O O Si O O Si O O Si O O Si O O Si O O Si O O Si O O Si O O Si O O Si O O Si O O Si O O Si O O Si O O Si O O Si O O Si O O Si O O Si O O Si O O Si O O Si O O Si O O Si O O Si O O Si O O Si O O Si O O Si O O Si O O Si O O Si O O Si O O Si O O Si O O Si O O Si O O Si O O Si O O Si O", "substrate_atoms": 96, "positions_from_the_learned_potential_A": [[2.11, 2.1, 6.94], [0.01, 0.01, 6.99], [0.0, 12.61, 9.76], [2.11, 2.1, 9.72], [2.1, 2.1, 12.87], [0.0, 0.0, 12.87], [0.0, 0.0, 15.85], [2.1, 2.1, 15.85], [2.1, 2.1, 18.82], [0.0, 0.0, 18.82], [0.0, 0.0, 21.79], [2.1, 2.1, 21.79], [2.05, 2.09, 24.84], [8.4, 0.04, 24.6], [0.36, 0.04, 28.92], [1.51, 2.07, 27.58], [2.11, 6.31, 6.94], [0.01, 4.21, 6.99], [0.0, 4.2, 9.76], [2.11, 6.3, 9.72], [2.1, 6.3, 12.87], [0.0, 4.2, 12.87], [8.41, 4.2, 15.85], [2.1, 6.3, 15.85], [2.1, 6.3, 18.82], [8.41, 4.2, 18.82], [0.0, 4.2, 21.79], [2.1, 6.3, 21.79], [2.17, 6.3, 24.65], [8.39, 4.28, 24.82], [7.68, 4.01, 27.6], [1.1, 5.45, 29.12], [2.11, 10.51, 6.94], [0.01, 8.41, 6.99], [0.0, 8.4, 9.76], [2.11, 10.51, 9.72], [2.1, 10.51, 12.87], [0.0, 8.41, 12.87], [0.0, 8.41, 15.85], [2.1, 10.51, 15.85], [2.1, 10.51, 18.82], [0.0, 8.41, 18.82], [0.0, 8.41, 21.79], [2.1, 10.51, 21.79], [2.07, 10.44, 24.63], [0.08, 8.43, 24.7], [8.18, 8.41, 28.03], [3.23, 9.57, 28.81], [6.31, 2.1, 6.94], [4.21, 0.01, 6.99], [4.21, 12.61, 9.76], [6.31, 2.1, 9.72], [6.3, 2.1, 12.87], [4.2, 0.0, 12.87], [4.2, 0.0, 15.85], [6.3, 2.1, 15.85], [6.3, 2.1, 18.82], [4.2, 0.0, 18.82], [4.2, 0.0, 21.79], [6.3, 2.1, 21.79], [6.26, 2.02, 24.61], [4.25, 0.01, 24.83], [4.46, 11.97, 27.9], [6.33, 1.44, 28.98], [6.31, 6.31, 6.94], [4.21, 4.21, 6.99], [4.21, 4.2, 9.76], [6.31, 6.3, 9.72], [6.3, 6.3, 12.87], [4.2, 4.2, 12.87], [4.2, 4.2, 15.85], [6.3, 6.3, 15.85], [6.3, 6.3, 18.82], [4.2, 4.2, 18.82], [4.2, 4.2, 21.79], [6.3, 6.3, 21.79], [6.18, 6.35, 24.73], [4.23, 4.22, 24.64], [2.71, 3.2, 29.82], [6.28, 6.55, 27.52], [6.31, 10.51, 6.94], [4.21, 8.41, 6.99], [4.21, 8.4, 9.76], [6.31, 10.51, 9.72], [6.3, 10.51, 12.87], [4.2, 8.41, 12.87], [4.2, 8.41, 15.85], [6.3, 10.51, 15.85], [6.3, 10.51, 18.82], [4.2, 8.41, 18.82], [4.2, 8.41, 21.79], [6.3, 10.51, 21.79], [6.39, 10.49, 24.8], [4.13, 8.45, 24.61], [5.0, 7.25, 29.77], [6.67, 10.63, 27.54], [8.36, 4.81, 49.06], [6.87, 9.92, 48.18], [1.81, 2.97, 48.17], [2.66, 5.34, 48.75], [1.23, 4.58, 48.26], [7.83, 8.76, 47.71], [1.22, 4.97, 46.64], [8.33, 8.38, 46.19], [7.89, 6.87, 45.88], [1.51, 8.56, 46.02], [8.37, 5.33, 45.71], [7.51, 9.45, 45.29], [0.38, 5.11, 44.16], [7.21, 9.88, 43.75], [2.01, 3.03, 43.55], [2.83, 5.56, 43.45], [1.59, 4.57, 43.23], [8.04, 8.87, 42.8], [1.13, 4.74, 41.7], [8.31, 8.37, 41.28], [7.9, 6.81, 41.09], [1.48, 8.49, 40.99], [8.33, 5.28, 40.77], [7.48, 9.38, 40.33], [0.38, 5.11, 39.23], [7.21, 9.88, 38.82], [2.01, 3.03, 38.62], [2.83, 5.56, 38.52], [1.59, 4.57, 38.3], [8.04, 8.87, 37.87], [1.13, 4.74, 36.77], [8.31, 8.37, 36.35], [7.9, 6.81, 36.15], [1.48, 8.49, 36.05], [8.33, 5.28, 35.84], [7.44, 9.3, 35.34], [0.45, 5.12, 34.31], [7.13, 9.88, 33.87], [2.07, 3.0, 33.92], [2.94, 5.44, 33.42], [1.65, 4.48, 33.45], [7.91, 9.01, 32.77], [1.15, 4.31, 31.9], [8.24, 8.24, 31.41], [0.01, 6.66, 31.77], [1.28, 8.8, 30.91], [0.15, 5.25, 31.02], [7.18, 8.36, 30.21], [2.76, 9.01, 49.06], [1.26, 1.51, 48.18], [4.61, 7.17, 48.17], [5.46, 9.54, 48.75], [4.03, 8.78, 48.26], [2.23, 0.35, 47.71], [4.02, 9.17, 46.64], [2.73, 12.58, 46.19], [2.29, 11.08, 45.88], [4.31, 0.16, 46.02], [2.76, 9.54, 45.71], [1.91, 1.05, 45.29], [3.18, 9.31, 44.16], [1.6, 1.47, 43.75], [4.82, 7.23, 43.55], [5.64, 9.76, 43.45], [4.39, 8.77, 43.23], [2.43, 0.46, 42.8], [3.93, 8.94, 41.7], [2.71, 12.58, 41.28], [2.3, 11.02, 41.09], [4.28, 0.08, 40.99], [2.72, 9.48, 40.77], [1.88, 0.98, 40.33], [3.18, 9.31, 39.23], [1.6, 1.47, 38.82], [4.82, 7.23, 38.62], [5.64, 9.76, 38.52], [4.39, 8.77, 38.3], [2.43, 0.46, 37.87], [3.93, 8.94, 36.77], [2.71, 12.58, 36.35], [2.3, 11.02, 36.15], [4.28, 0.08, 36.05], [2.72, 9.48, 35.84], [1.78, 0.9, 35.43], [3.11, 9.36, 34.28], [1.65, 1.44, 33.93], [4.73, 7.3, 33.66], [5.55, 9.81, 33.54], [4.3, 8.83, 33.33], [2.68, 0.59, 33.02], [3.76, 8.95, 31.79], [2.72, 0.14, 31.46], [2.37, 11.17, 31.35], [4.25, 0.35, 30.9], [2.64, 9.66, 30.83], [1.71, 1.03, 30.6], [5.56, 0.6, 49.06], [4.07, 5.71, 48.18], [7.41, 11.37, 48.17], [8.27, 1.14, 48.75], [6.83, 0.38, 48.26], [5.03, 4.56, 47.71], [6.83, 0.76, 46.64], [5.53, 4.18, 46.19], [5.09, 2.67, 45.88], [7.11, 4.36, 46.02], [5.57, 1.13, 45.71], [4.71, 5.25, 45.29], [5.98, 0.9, 44.16], [4.41, 5.67, 43.75], [7.62, 11.44, 43.55], [0.03, 1.36, 43.45], [7.19, 0.36, 43.23], [5.23, 4.66, 42.8], [6.73, 0.53, 41.7], [5.51, 4.17, 41.28], [5.1, 2.61, 41.09], [7.08, 4.29, 40.99], [5.53, 1.07, 40.77], [4.68, 5.18, 40.33], [5.98, 0.9, 39.23], [4.41, 5.67, 38.82], [7.62, 11.44, 38.62], [0.03, 1.36, 38.52], [7.19, 0.36, 38.3], [5.23, 4.66, 37.87], [6.73, 0.53, 36.77], [5.51, 4.17, 36.35], [5.1, 2.61, 36.15], [7.08, 4.29, 36.05], [5.53, 1.07, 35.84], [4.7, 5.16, 35.34], [6.04, 0.96, 34.3], [4.47, 5.71, 33.84], [7.59, 11.43, 33.79], [0.12, 1.28, 33.46], [7.22, 0.34, 33.39], [5.52, 4.94, 32.87], [6.7, 0.37, 31.84], [5.61, 4.28, 31.39], [5.35, 2.67, 31.58], [7.14, 4.49, 30.84], [5.64, 1.2, 30.96], [4.58, 4.91, 30.35]], "relaxed_positions_A": [[2.11, 2.1, 6.94], [0.01, 0.01, 6.99], [0.0, 12.61, 9.76], [2.11, 2.1, 9.72], [2.1, 2.1, 12.87], [0.0, 0.0, 12.87], [0.0, 0.0, 15.85], [2.1, 2.1, 15.85], [2.1, 2.1, 18.82], [0.0, 0.0, 18.82], [0.0, 0.0, 21.79], [2.1, 2.1, 21.79], [2.07, 2.08, 24.79], [8.4, 0.03, 24.6], [0.34, 0.0, 28.91], [1.47, 2.02, 27.54], [2.11, 6.31, 6.94], [0.01, 4.21, 6.99], [0.0, 4.2, 9.76], [2.11, 6.3, 9.72], [2.1, 6.3, 12.87], [0.0, 4.2, 12.87], [8.41, 4.2, 15.85], [2.1, 6.3, 15.85], [2.1, 6.3, 18.82], [8.41, 4.2, 18.82], [0.0, 4.2, 21.79], [2.1, 6.3, 21.79], [2.2, 6.3, 24.65], [8.41, 4.26, 24.8], [7.67, 4.01, 27.53], [1.15, 5.44, 29.06], [2.11, 10.51, 6.94], [0.01, 8.41, 6.99], [0.0, 8.4, 9.76], [2.11, 10.51, 9.72], [2.1, 10.51, 12.87], [0.0, 8.41, 12.87], [0.0, 8.41, 15.85], [2.1, 10.51, 15.85], [2.1, 10.51, 18.82], [0.0, 8.41, 18.82], [0.0, 8.41, 21.79], [2.1, 10.51, 21.79], [2.07, 10.43, 24.63], [0.07, 8.41, 24.73], [8.17, 8.43, 27.95], [3.28, 9.52, 28.76], [6.31, 2.1, 6.94], [4.21, 0.01, 6.99], [4.21, 12.61, 9.76], [6.31, 2.1, 9.72], [6.3, 2.1, 12.87], [4.2, 0.0, 12.87], [4.2, 0.0, 15.85], [6.3, 2.1, 15.85], [6.3, 2.1, 18.82], [4.2, 0.0, 18.82], [4.2, 0.0, 21.79], [6.3, 2.1, 21.79], [6.29, 2.03, 24.61], [4.26, -0.01, 24.92], [4.46, 12.01, 27.8], [6.32, 1.45, 28.94], [6.31, 6.31, 6.94], [4.21, 4.21, 6.99], [4.21, 4.2, 9.76], [6.31, 6.3, 9.72], [6.3, 6.3, 12.87], [4.2, 4.2, 12.87], [4.2, 4.2, 15.85], [6.3, 6.3, 15.85], [6.3, 6.3, 18.82], [4.2, 4.2, 18.82], [4.2, 4.2, 21.79], [6.3, 6.3, 21.79], [6.17, 6.36, 24.69], [4.23, 4.21, 24.67], [2.72, 3.16, 29.71], [6.3, 6.54, 27.51], [6.31, 10.51, 6.94], [4.21, 8.41, 6.99], [4.21, 8.4, 9.76], [6.31, 10.51, 9.72], [6.3, 10.51, 12.87], [4.2, 8.41, 12.87], [4.2, 8.41, 15.85], [6.3, 10.51, 15.85], [6.3, 10.51, 18.82], [4.2, 8.41, 18.82], [4.2, 8.41, 21.79], [6.3, 10.51, 21.79], [6.4, 10.49, 24.77], [4.14, 8.44, 24.63], [5.02, 7.24, 29.74], [6.72, 10.69, 27.55], [8.35, 4.8, 49.0], [6.85, 9.91, 48.13], [1.79, 2.96, 48.12], [2.65, 5.33, 48.69], [1.21, 4.57, 48.2], [7.81, 8.75, 47.65], [1.2, 4.96, 46.58], [8.32, 8.37, 46.13], [7.88, 6.87, 45.82], [1.49, 8.56, 45.96], [8.35, 5.33, 45.65], [7.49, 9.45, 45.23], [0.36, 5.1, 44.11], [7.19, 9.87, 43.69], [2.0, 3.02, 43.49], [2.82, 5.55, 43.4], [1.57, 4.56, 43.18], [8.02, 8.86, 42.74], [1.11, 4.73, 41.64], [8.29, 8.37, 41.23], [7.89, 6.81, 41.03], [1.46, 8.48, 40.93], [8.31, 5.27, 40.71], [7.46, 9.38, 40.27], [0.36, 5.1, 39.17], [7.19, 9.87, 38.76], [2.0, 3.02, 38.56], [2.82, 5.55, 38.46], [1.57, 4.56, 38.24], [8.02, 8.86, 37.81], [1.11, 4.73, 36.71], [8.29, 8.37, 36.29], [7.89, 6.81, 36.1], [1.46, 8.48, 36.0], [8.31, 5.27, 35.78], [7.42, 9.3, 35.3], [0.44, 5.11, 34.26], [7.12, 9.87, 33.82], [2.05, 2.99, 33.88], [2.92, 5.42, 33.38], [1.63, 4.46, 33.38], [7.92, 8.98, 32.75], [1.13, 4.28, 31.84], [8.26, 8.24, 31.36], [0.12, 6.67, 31.73], [1.25, 8.88, 30.84], [0.19, 5.27, 30.94], [7.17, 8.32, 30.2], [2.74, 9.0, 49.0], [1.25, 1.5, 48.13], [4.59, 7.16, 48.12], [5.45, 9.54, 48.69], [4.01, 8.78, 48.2], [2.21, 0.35, 47.65], [4.01, 9.16, 46.58], [2.71, 12.58, 46.13], [2.27, 11.07, 45.82], [4.29, 0.15, 45.96], [2.75, 9.53, 45.65], [1.89, 1.04, 45.23], [3.17, 9.3, 44.11], [1.59, 1.46, 43.69], [4.8, 7.23, 43.49], [5.62, 9.76, 43.4], [4.37, 8.76, 43.18], [2.42, 0.45, 42.74], [3.91, 8.93, 41.64], [2.69, 12.57, 41.23], [2.28, 11.01, 41.03], [4.26, 0.08, 40.93], [2.71, 9.47, 40.71], [1.86, 0.97, 40.27], [3.17, 9.3, 39.17], [1.59, 1.46, 38.76], [4.8, 7.23, 38.56], [5.62, 9.76, 38.46], [4.37, 8.76, 38.24], [2.42, 0.45, 37.81], [3.91, 8.93, 36.71], [2.69, 12.57, 36.29], [2.28, 11.01, 36.1], [4.26, 0.08, 36.0], [2.71, 9.47, 35.78], [1.76, 0.9, 35.39], [3.1, 9.37, 34.22], [1.63, 1.43, 33.89], [4.7, 7.31, 33.65], [5.55, 9.8, 33.48], [4.27, 8.83, 33.27], [2.66, 0.56, 32.99], [3.74, 8.94, 31.75], [2.72, 0.17, 31.42], [2.42, 11.19, 31.26], [4.24, 0.43, 30.88], [2.65, 9.67, 30.74], [1.69, 1.06, 30.59], [5.54, 0.6, 49.0], [4.05, 5.71, 48.13], [7.4, 11.37, 48.12], [8.25, 1.13, 48.69], [6.82, 0.37, 48.2], [5.01, 4.55, 47.65], [6.81, 0.76, 46.58], [5.52, 4.17, 46.13], [5.07, 2.66, 45.82], [7.09, 4.35, 45.96], [5.55, 1.12, 45.65], [4.69, 5.24, 45.23], [5.97, 0.9, 44.11], [4.39, 5.67, 43.69], [7.6, 11.43, 43.49], [0.02, 1.35, 43.4], [7.18, 0.36, 43.18], [5.22, 4.66, 42.74], [6.72, 0.53, 41.64], [5.49, 4.16, 41.23], [5.08, 2.6, 41.03], [7.06, 4.28, 40.93], [5.51, 1.07, 40.71], [4.66, 5.17, 40.27], [5.97, 0.9, 39.17], [4.39, 5.67, 38.76], [7.6, 11.43, 38.56], [0.02, 1.35, 38.46], [7.18, 0.36, 38.24], [5.22, 4.66, 37.81], [6.72, 0.53, 36.71], [5.49, 4.16, 36.29], [5.08, 2.6, 36.1], [7.06, 4.28, 36.0], [5.51, 1.07, 35.78], [4.68, 5.16, 35.3], [6.02, 0.94, 34.25], [4.46, 5.71, 33.79], [7.58, 11.42, 33.75], [0.1, 1.27, 33.42], [7.2, 0.33, 33.33], [5.51, 4.97, 32.81], [6.7, 0.34, 31.79], [5.63, 4.29, 31.34], [5.45, 2.68, 31.59], [7.15, 4.58, 30.78], [5.66, 1.22, 30.92], [4.57, 4.86, 30.3]], "largest_force_eV_per_A": 0.039}, "notes_on_the_results": {"warnings": ["Spin–orbit coupling may close or invert PbS's gap, so its edges may be out by a few tenths of an eV.", "Alone, the slab of SiO₂ has states deep in its gap, as a face that isn't fully reconstructed does. Its bare levels, the dipole and the work may therefore be far from a real surface's, and so may the line-up where the crystals hardly bond.", "The joined cell has rearranged, moving an atom of Pb in PbS by 2.7 Å, and another search could end elsewhere.", "The crystals have begun to react or mix, and the values include that. These atoms have lost at least half of their shortest bonds to their own crystal, and are bonded to the other: 1 Pb of PbS (from S to O).", "Alone, the slab of SiO₂ has rearranged, moving an atom of O by 2.0 Å. Its bare levels are that slab's, and the work is measured against it.", "The joined cell is the search's own, and wasn't started again from the lower bare film, so it may not be the lowest. A lower one would have a higher work, and could have another line-up and dipole.", "The comparison with measurements had each search's own bare slabs and joined cell, so it doesn't test a work that is found this way.", "The comparison with measurements had no search of the whole zone, and took every spin–orbit shift from r²SCAN, so it doesn't test how the edges of PbS are found here."], "why_null": "Values of bare_ionisation_energy_eV, bare_electron_affinity_eV, interface_dipole_eV, work_of_separation_J_per_m2 and other_endings that aren't known to be sound are left out."}, "run_times": ["structure search with the learned potential PET-MAD and D3 (240 atoms): 757 s on 16 vCPUs (AMD EPYC).", "r²SCAN+rVV10 potentials and edges of a bulk crystal in our DFT code, 2 runs (2 to 12 atoms): 4 to 5 s each on 16 vCPUs (AMD EPYC).", "HSE06 band edges of a bulk crystal in our DFT code, 2 runs (2 to 12 atoms): 8 s each on 16 vCPUs (AMD EPYC).", "r²SCAN+rVV10 relaxation of a slab in our DFT code, 5 runs (96 to 240 atoms): 40 to 836 s each on 16 vCPUs (AMD EPYC, Intel Xeon).", "r²SCAN+rVV10 single point of a slab in our DFT code, 5 runs (96 to 240 atoms): 34 to 417 s each on 16 vCPUs (AMD EPYC).", "r²SCAN+rVV10 relaxation of the film that starts from the table's slab in our DFT code (144 atoms): 174 s on 16 vCPUs (Intel Xeon).", "r²SCAN+rVV10 single point of the film that starts from the table's slab in our DFT code (144 atoms): 250 s on 16 vCPUs (Intel Xeon).", "HSE06 band edges of PbS, at listed points and over the zone, in our DFT code (2 atoms): 9 s on 16 vCPUs (AMD EPYC).", "HSE06 band edges of PbS over the zone, without and with spin–orbit coupling, each started from r²SCAN, in our DFT code (2 atoms): 54 s on 16 vCPUs (Intel Xeon).", "HSE06 band edges of SiO₂, at listed points and over the zone, in our DFT code (12 atoms): 13 s on 16 vCPUs (AMD EPYC)."]}